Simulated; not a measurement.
{"property": "local vibrational modes of a defect", "host": "wurtzite AlN", "formula": "AlN", "defect": "Mg on a site of Al paired with an interstitial H", "symbol": "Mg_Al–H_i", "charge": "0", "space_group_of_the_host": "P6_3mc", "series": ["Local modes of an interstitial H paired with another defect, in wurtzite AlN", "Local modes of Mg_Al–H_i in wurtzite AlN, by charge", "Local modes of Mg_Al–H_i(0) across hosts"], "method": "Every value is calculated by DFT, and not measured, in the plane-wave PAW program VASP 6.6.1, and is in the meta-GGA r²SCAN unless it's under another method's name. The cell has 72 sites, on the lattice of r²SCAN in our DFT code, with one mean-value k-point, a cutoff of 500 eV and the PAW files Al, H_GW, Mg and N_GW_new. Each run began with a rough one in PBEsol. The form and spin that it starts from were the lowest at this charge in HSE06, in a search of many sites, shapes and spins in our DFT code, on an earlier build, in which this charge is stable for some Fermi levels. That leaves out states whose carrier spreads into the host's bands. Such a search misses a lower form in about 4% of cases. r²SCAN relaxed that start, and moved the light atom (H#1) by ±0.02 Å along three axes. The other force constants began as the perfect supercell's in r²SCAN, with guessed springs for new bonds. Those that a local mode needs were then calculated, by further moves along it, until at least 95% of it lay along calculated moves. That analysis is by our own code. To compare methods, the screened hybrid HSE06 and the GGAs PBEsol and RPBE were each set to relax the defect in that cell, and to move it there along the highest of those modes, up to three (only the highest of a degenerate set), allowing for a small change in their shape. All keep that one lattice. Each method's own would change its values. A stretch's anharmonic levels solve Schrödinger's equation on r²SCAN's curve along that mode alone. That leaves out its coupling to bends, rotation and the neighbours' own motion, which matters most for H between two atoms or in a strong hydrogen bond. There is no dispersion term, spin–orbit coupling, temperature or zero-point expansion of the lattice.", "lab_check": "For modes of H, r²SCAN passed a check against 43 measured lines, mostly stretches, in Si, Ge, III–V and II–VI compounds and oxides. Taking the anharmonic fundamental where one is given, it was 3.3% off on average and 12% at worst, and its changes between defects in one host were 15% off, with the right sign in all 61 that were over 3%. Ten of those stretches have only a harmonic value, which was 5% too high on average. With the same anharmonic shifts, HSE06 was about 4% off (mostly too high), PBEsol 6% (mostly too low) and RPBE 3%. Over both H and heavier atoms, 45 isotope shifts were 4.6% off. Most of the measured lines were read in abstracts, reviews and tables, and no mode in a gap of the host's bands was among them.", "known_error": "In 95 defects in oxides, nitrides and other crystals with wide gaps, a cell of about twice this size changed local modes by 0.5% on average and 2.6% at most, but for one that relaxed otherwise. A 2×2×2 k-mesh changed those of about 120 defects by 0.2% on average and 3% at most. Harder PAW files at 950 eV changed 115 defects' modes by 0.5% on average and 7% at most. Moving every atom changed three defects' by at most 0.2%. A mode near a band's edge can count as local in one cell and not in another, and one can be missed if it's weakly localised, above all in a gap, or if it lies mostly on a displaced neighbour. Under 1,000 cm⁻¹ HSE06's values, which come from its forces, are now and then rough. ", "definitions": "A local mode here lies outside the perfect crystal's phonon bands (over 1% above their top, or in a gap and 2.5% clear of them), and has at least 30% of its kinetic energy on the light atoms and their neighbours. The defect's other atoms may have modes of their own, which are given apart, and only where they were calculated and lie over 2% above the bands. The point group is that of the atoms within about 3 Å of the defect, to 0.05 Å. Modes that it makes degenerate are given as one, at their mean, since the cell's shape and its k-points can split them, and can lower the point group too. Wavenumbers are harmonic unless they're called anharmonic, and are for each element's commonest isotope. Whether a mode shows in infrared absorption or Raman scattering isn't calculated. A light atom's force constants and own wavenumbers are with every other atom held, along its three principal axes, and aren't lines of a spectrum. Its quartiles are those of the wavenumbers among which its kinetic energy along that axis is shared once all atoms move. Inside the host's bands these are rough, since they rest mostly on the perfect crystal's force constants, and are no sharp lines. A small v is a vacancy.", "structure_in_r²SCAN": {"shape": "One Mg lies on a 4-fold site of Al, with 4 N at 2.00 to 2.13 Å. One H lies between the sites, with 1 N at 1.03 Å. Those two atoms are 3.16 Å apart.", "point_group": "Cs", "atoms_Å": {"H#1": "0.000 0.000 0.000", "N#2": "0.850 0.492 0.313", "Mg#3": "2.604 1.505 0.967", "N#4": "-0.484 -2.081 0.406"}, "largest_force_left_eV/Å": 0.004}, "electrons_in_r²SCAN": {"net_spin_μB": 0, "least_gap_within_one_spin_at_the_k_point_eV": 5.73, "energies_of_other_net_spins_above_it_unrelaxed_eV": {"2 μB": 5.79}}, "top_of_the_host's_phonon_bands_in_r²SCAN": "898 cm⁻¹, from the force constants of a perfect cell of 160 sites. Those lack the long-range field of the longest longitudinal optical waves, which may lie higher, or in a gap. Without that field a gap among the optical bands can also close, and a mode in it then isn't listed.", "local_modes": [{"r²SCAN_wavenumber_cm⁻¹": 3245, "degeneracy": 1, "lies": "261% above the host's phonon bands", "motion": "It mainly stretches N#2–H#1.", "shares_of_its_kinetic_energy": {"H#1": 0.94, "N#2": 0.06}, "moves_for_a_longest_of_1": {"H#1": "-0.82 -0.47 -0.32", "N#2": "0.06 0.03 0.02"}, "changes_of_bonds_with_those_moves": {"H#1–N#2": 1.07}, "direction_of_H#1's_move": "71° from the c axis", "isotopes_in_r²SCAN": [{"change": "D in place of H at H#1", "wavenumber_cm⁻¹": 2369, "shift_cm⁻¹": -876.3, "ratio_of_H's_to_D's": 1.37}, {"change": "¹⁵N in place of ¹⁴N at N#2", "wavenumber_cm⁻¹": 3238, "shift_cm⁻¹": -6.8}], "anharmonic_in_r²SCAN": {"fundamental_cm⁻¹": 3078, "change_from_the_harmonic_%": -5.1, "first_overtone_cm⁻¹": 5985, "fundamental_with_D_cm⁻¹": 2280, "ratio_of_H's_to_D's": 1.35, "change_in_N#2–H#1_in_Å_and_energy_in_eV": ["-0.268 2.551", "-0.134 0.446", "0.000 0.000", "0.134 0.244", "0.268 0.744", "0.401 1.293", "0.535 1.801"]}, "by_method_cm⁻¹": {"r²SCAN": 3245, "HSE06": 3280, "PBEsol": 3064, "RPBE": 3143}, "methods'_range_as_%_of_their_mean": 6.8}, {"r²SCAN_wavenumber_cm⁻¹": 1006, "degeneracy": 1, "lies": "12% above the host's phonon bands", "motion": "H#1 moves across its bond to N#2: a bend, or wag.", "shares_of_its_kinetic_energy": {"H#1": 0.88}, "moves_for_a_longest_of_1": {"H#1": "-0.41 0.11 0.90"}, "direction_of_H#1's_move": "25° from the c axis", "isotopes_in_r²SCAN": [{"change": "D in place of H at H#1", "no_value": "It then mixes with other modes, or no longer counts as local."}], "by_method_cm⁻¹": {"r²SCAN": 1006, "HSE06": 1028, "PBEsol": 983, "RPBE": 994}, "methods'_range_as_%_of_their_mean": 4.4}, {"r²SCAN_wavenumber_cm⁻¹": 1002, "degeneracy": 1, "lies": "12% above the host's phonon bands", "motion": "H#1 moves across its bond to N#2: a bend, or wag.", "shares_of_its_kinetic_energy": {"H#1": 0.86}, "moves_for_a_longest_of_1": {"H#1": "0.39 -0.87 0.29"}, "direction_of_H#1's_move": "73° from the c axis", "isotopes_in_r²SCAN": [{"change": "D in place of H at H#1", "no_value": "It then mixes with other modes, or no longer counts as local."}], "by_method_cm⁻¹": {"r²SCAN": 1002, "HSE06": 1016, "PBEsol": 995, "RPBE": 983}, "methods'_range_as_%_of_their_mean": 3.3}], "light_atoms_in_r²SCAN": [{"atom": "H#1", "neighbours_Å": {"N#2": 1.031}, "nearest_N_O_or_F_that_it_faces": "N#4, at 2.17 Å from it and 2.90 Å from N#2, with an angle of 126° at the H", "principal_axes": [{"axis": "-0.82 -0.47 -0.32", "force_constant_eV/Å²": 36.6, "own_wavenumber_cm⁻¹": 3143, "quartiles_cm⁻¹": [3250, 3250, 3250]}, {"axis": "-0.32 -0.08 0.94", "force_constant_eV/Å²": 3.48, "own_wavenumber_cm⁻¹": 969, "quartiles_cm⁻¹": [1010, 1010, 1010]}, {"axis": "-0.47 0.88 -0.09", "force_constant_eV/Å²": 3.38, "own_wavenumber_cm⁻¹": 955, "quartiles_cm⁻¹": [1000, 1000, 1000]}], "harmonic_zero_point_energy_saved_by_D_meV": 89}], "bonds_by_method_Å": {"H#1–N#2": {"r²SCAN": 1.031, "HSE06": 1.03, "PBEsol": 1.05, "RPBE": 1.04}, "H#1···N#4": {"r²SCAN": 2.175, "HSE06": 2.171, "PBEsol": 2.153, "RPBE": 2.168}}, "host_crystal": {"primitive_cell_Å": ["3.1071 0.0000 0.0000", "-1.5536 2.6908 0.0000", "0.0000 0.0000 4.9789"], "supercell_matrices": {"72 sites": [[-3, -1, -1], [3, 1, -1], [0, -3, 1]]}}, "run_times": ["r²SCAN relaxation, force constants and local modes, in VASP, in the small cell (73 atoms): 1,384 s on 16 vCPUs (Intel Xeon).", "HSE06 relaxation and displacements, in VASP, in the small cell (73 atoms): 967 s on 16 vCPUs (AMD EPYC).", "PBEsol relaxation and displacements, in VASP, in the small cell (73 atoms): 100 s on 16 vCPUs (Intel Xeon).", "RPBE relaxation and displacements, in VASP, in the small cell (73 atoms): 161 s on 16 vCPUs (Intel Xeon).", "r²SCAN single point at another spin, in VASP, in the small cell (73 atoms): 102 s on 16 vCPUs (AMD EPYC)."]}